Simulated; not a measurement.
{"series": "Core-level shifts of the host's atoms around a guest on a site of Al next to S on a site of N in wurtzite AlN", "what_changes": "the guest and the charge, and with them at times the shape or the kind of site", "about": "These values are gathered from the members' own records, and the series may have further members that aren't given here. A pair of members is compared in the methods that have both. The methods disagree on it if two put it in opposite orders, each by more than any stated margin, and it's otherwise too close to tell if one is within that margin. Signs are counted likewise. A percentage is null where the mean size is within the margin. Agreement between methods doesn't show that they're right.", "quantities": [{"quantity": "the Al 2p shift of the defect's own Al, or else of the one whose bonds it changes most, or if our count of bonds finds none, of the one within 5.5 Å that has the largest initial-state shift, against its own site in the perfect crystal (or, if it's on none, the mean of the sites), in eV", "methods_and_checks": ["Each is a ΔSCF shift in VASP, with a whole core hole, on r²SCAN's structure in a cell of 160 sites, and is positive for a higher binding energy. A small v is a vacancy. This method missed its lab check: r²SCAN's shifts of hosts' atoms were a mean 56% off those measured for the same bonds at surfaces, at interfaces and in films, mostly too large at charged defects and too small at neutral ones, and its shifts of guests were 89% off. That of Si–H in silicon had the wrong sign, and no metal's line was checked. In our tests on a few gas molecules, the frozen core of this PAW file for Al put two Al 2p shifts a mean 0.15 eV (12%) off all-electron ΔSCF's in PySCF."], "members": [{"member": "B_Al–S_N(+1)", "note": "The Al is on or near a site of its own, 2.3 Å from the nearest part of the defect, and has 3 N at 1.85 Å and 1 S at 2.26 Å.", "r²SCAN": 0.6, "HSE06": 0.63, "PBEsol": 0.58}, {"member": "B_Al–S_N(-1)", "note": "The Al is on or near a site of its own, 2.2 Å from the nearest part of the defect, and has 3 N at 1.86 to 1.87 Å and 1 S at 2.17 Å.", "r²SCAN": -0.44, "HSE06": -0.43, "PBEsol": -0.45}, {"member": "Be_Al–S_N(0)", "note": "The Al is on or near a site of its own, 2.2 Å from the nearest part of the defect, and has 3 N at 1.85 to 1.86 Å and 1 S at 2.24 Å. Another Al's initial-state shift in r²SCAN is the other way, -0.25 eV against this one's +0.27.", "r²SCAN": 0.17, "HSE06": 0.19, "PBEsol": 0.15}, {"member": "Ca_Al–S_N(0)", "note": "The Al is on or near a site of its own, 2.2 Å from the nearest part of the defect, and has 3 N at 1.85 to 1.87 Å and 1 S at 2.18 Å. Another Al's initial-state shift in r²SCAN is the other way, -0.30 eV against this one's +0.36.", "r²SCAN": 0.27, "HSE06": 0.28, "PBEsol": 0.25}, {"member": "Ga_Al–S_N(+1)", "note": "The Al is on or near a site of its own, 2.3 Å from the nearest part of the defect, and has 3 N at 1.85 Å and 1 S at 2.26 Å.", "r²SCAN": 0.69, "HSE06": 0.71, "PBEsol": 0.65}, {"member": "Ga_Al–S_N(-1)", "note": "The Al is on or near a site of its own, 2.2 Å from the nearest part of the defect, and has 3 N at 1.85 to 1.86 Å and 1 S at 2.21 Å.", "r²SCAN": -0.18, "HSE06": -0.15, "PBEsol": -0.2}, {"member": "Ge_Al–S_N(-2)", "note": "The Al is on or near a site of its own, 2.2 Å from the nearest part of the defect, and has 3 N at 1.85 to 1.88 Å and 1 S at 2.22 Å.", "r²SCAN": -0.55, "HSE06": -0.52, "PBEsol": -0.58}, {"member": "Ge_Al–S_N(0)", "note": "The Al is on or near a site of its own, 2.2 Å from the nearest part of the defect, and has 3 N at 1.85 to 1.86 Å and 1 S at 2.25 Å. Another Al's initial-state shift in r²SCAN is the other way, -0.18 eV against this one's +0.37.", "r²SCAN": 0.26, "HSE06": 0.28, "PBEsol": 0.23}, {"member": "Li_Al–S_N(-1)", "note": "The Al is on or near a site of its own, 2.2 Å from the nearest part of the defect, and has 3 N at 1.86 to 1.87 Å and 1 S at 2.18 Å.", "r²SCAN": -0.33, "HSE06": -0.32, "PBEsol": -0.34}, {"member": "Mg_Al–S_N(0)", "note": "The Al is on or near a site of its own, 2.2 Å from the nearest part of the defect, and has 3 N at 1.85 to 1.87 Å and 1 S at 2.19 Å. Another Al's initial-state shift in r²SCAN is the other way, -0.23 eV against this one's +0.29.", "r²SCAN": 0.2, "HSE06": 0.21, "PBEsol": 0.18}], "agreement": {"margin": 0.1, "all methods": {"on_each_member's_sign": {"agree": 10, "disagree": 0}, "on_each_pair's_order": {"agree": 37, "disagree": 0, "too_close_to_tell": 8}}, "HSE06 against r²SCAN": {"on_each_member's_sign": {"agree": 10, "disagree": 0}, "on_each_pair's_order": {"agree": 37, "disagree": 0, "too_close_to_tell": 8}, "mean_difference": 0.019, "mean_absolute_difference_as_percent_of_the_mean_size": 5.1, "mean_absolute_difference_in_changes_between_members_as_percent_of_their_mean_size": 2.0}, "PBEsol against r²SCAN": {"on_each_member's_sign": {"agree": 10, "disagree": 0}, "on_each_pair's_order": {"agree": 38, "disagree": 0, "too_close_to_tell": 7}, "mean_difference": -0.022, "mean_absolute_difference_as_percent_of_the_mean_size": 6.0, "mean_absolute_difference_in_changes_between_members_as_percent_of_their_mean_size": 2.0}}}]}